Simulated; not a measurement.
{"formula": "Ba4Bi3SbO12", "space_group": "C2/m", "property": "effective masses", "method": {"name": "r²SCAN without spin–orbit coupling or phonons, as the bare bands' conductivity masses, averaged over each edge's carriers at 300 K", "program": "The DFT code and BoltzTraP2 26.3.1", "known_error": "In our tests against HSE06 with spin–orbit coupling, r²SCAN's mean masses were 8% off for the electrons of 12 semiconductors and 13% off for the holes of nine, which were mostly too light."}, "notes": ["A carrier's mass is the harmonic mean over directions.", "The distance to the next band is the least at one k-point, among the states within 0.1 eV of the edge.", "Spin–orbit coupling on its heavy atoms can change the masses markedly.", "The calculated cell is nearly 2 copies of a smaller one. That folds the bands, so the next band can be the same one, brought from another wavevector."], "values": {"electron_mass_mₑ": 0.48, "electron_masses_by_direction_mₑ": {"at 2° from a": 0.33, "at 2° from the normal to the ab plane": 0.62, "along b": 0.66}, "electron_density_of_states_mass_mₑ": 0.5, "effective_density_of_conduction_states_at_300_K_per_cm3": 8.8e+18, "distance_to_the_next_conduction_band_eV": 2.46, "hole_mass_mₑ": 0.76, "hole_masses_by_direction_mₑ": {"at 3° from [10−1]": 3.4, "across that direction": 0.55}, "hole_density_of_states_mass_mₑ": 3.3, "effective_density_of_valence_states_at_300_K_per_cm3": 1.5e+20, "distance_to_the_next_valence_band_eV": 0.43}, "structure": {"cell": {"a": 10.55, "b": 6.095, "c": 10.618, "beta": 108.92}, "sites": [["Ba", "4i", 0.1297, 0, 0.3831], ["Ba", "4i", 0.3763, 0, 0.1275], ["Bi", "2a", 0, 0, 0], ["Bi", "4i", 0.2473, 0, 0.7482], ["Sb", "2d", 0, 0.5, 0.5], ["O", "4i", 0.0832, 0, 0.843], ["O", "4i", 0.4129, 0, 0.6421], ["O", "8j", 0.1295, 0.2682, 0.5986], ["O", "8j", 0.139, 0.2436, 0.1005]], "relaxed_in": "r²SCAN", "starting_structure": "a guess, made by putting other elements into another crystal's structure, and relaxing or resizing it with learned potentials"}, "ground_state": {"method": "r²SCAN", "program": "dft", "energy_above_hull_meV_per_atom": 2, "magnetic_order": "none"}, "notes_on_the_results": {"notes": ["The remaining notes are on the crystal's structure and ground state.", "At its size, the gap in r²SCAN is typically 20 to 40% too narrow, by our tests, and can be under half the real one."]}, "run_times": {"this_property": ["r²SCAN single point with band energies, 6 runs (20 atoms, 75 k-points): from 10 s (bands at 14 k-points) to 36 s (bands at 320 k-points) on 16 vCPUs (AMD EPYC), summing to 2.2 min.", "BoltzTraP2, band interpolation and Boltzmann transport (20 atoms, 3 bands, 586 irreducible k-points): 36 s on 4 vCPUs (AMD EPYC).", "Together these used 38 vCPU-minutes."]}}